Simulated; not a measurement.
{"formula": "Li5NAt2", "space_group": "Immm", "property": "band gap", "method": {"name": "HSE06, without phonons or spin–orbit coupling, but for the values that name the coupling", "program": "dft", "known_error": "We have no test against measurement on compounds of Po or At, and in our tests on 56 of Tl, Pb or Bi, HSE06 without spin–orbit coupling missed the measured gap by 0.5 eV on average, and was usually too wide."}, "notes": ["HSE06's band edges were sought on its k-mesh, at points where the ground state's bands lie at or near their edges, and where its own levels pointed to a narrower gap. So a place that symmetry doesn't fix is usually taken from those bands, and is only rough.", "The change that spin–orbit coupling makes to the gap is from HSE06 made self-consistent with it.", "In our tests on 16 gaps under 4 eV, HSE06 with the coupling was 0.2 eV narrower than measured on average, and it can be 1 eV narrower in an ionic crystal.", "Coordinates of k are in the reciprocal axes of the conventional cell.", "The remaining notes are on the crystal's structure and ground state.", "Rough estimates, from structures that learned potentials relaxed, put some other structures of this formula higher, and DFT didn't calculate them.", "Nearly all the compounds of At from which the hull is built are copies of like elements' compounds, so a missing competing phase is likelier than usual.", "Spin–orbit coupling, left out unless a result names it, is strong in At. In our r²SCAN tests it raised four astatides' formation energies by 0.2 eV per At atom, lowered KAtF₄'s by as much, and narrowed the astatides' gaps by up to 0.9 eV."], "values": {"band_gap_eV": 2.76, "gap_type": "indirect", "valence_top_at": "near k = (0.44, 0, 0)", "conduction_bottom_at": "Γ", "least_direct_gap_eV": 2.9, "least_direct_gap_at": "Γ", "band_gap_with_spin_orbit_eV": 2.49, "gap_type_with_spin_orbit": "direct, or nearly so", "least_direct_gap_with_spin_orbit_eV": 2.49}, "structure": {"cell": {"a": 4.15, "b": 6.633, "c": 12.688}, "sites": [["Li", "2a", 0, 0, 0], ["Li", "8l", 0, 0.3013, 0.3911], ["N", "2b", 0, 0.5, 0.5], ["At", "4j", 0.5, 0, 0.3306]], "relaxed_in": "r²SCAN", "starting_structure": "a guess, made by putting other elements into another crystal's structure, with its cell estimated from like compounds, by learned potentials and a fit to DFT's volumes"}, "ground_state": {"method": "r²SCAN", "program": "dft", "energy_above_hull_meV_per_atom": 0, "band_gap_eV": 2.29, "band_gap_with_spin_orbit_eV": 2.22, "magnetic_order": "none"}, "run_times": {"this_property": ["HSE06 single point with band energies, 2 runs (8 atoms): 10 s (32 k-points, bands at 1 k-point) and 21 s (48 k-points, bands at 3 k-points) on 16 vCPUs (Intel Xeon).", "HSE06+SOC single point with band energies (8 atoms, 32 k-points, bands at 1 k-point): 97 s on 16 vCPUs (Intel Xeon).", "Together these used 34 vCPU-minutes."]}}